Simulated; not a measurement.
{"formula": "CuMnTe4", "space_group": "P2_1/c", "property": "magnetic ground state among collinear orders", "method": {"name": "r²SCAN+rVV10", "program": "dft", "known_error": "On metals of V to Ni other than oxides and halides in our tests, it told rightly whether a magnet has a net moment or is an antiferromagnet in 82 of 96, made strong magnets' net moments 14% too large on average, and gave moments to 13 of 22 that have no magnetic order. Its competing phases and elements may have used any of our builds. Put on one zero, their energies agreed within 0.13 meV per atom in nine of ten, but about one magnetic run in fifty ended in another state."}, "notes": ["The moments are spins alone, and a site's is that within a sphere whose radius is about 0.4 of its atom's shortest bond.", "A label such as Te1 counts that element's sites, in the structure's order.", "The values with spin–orbit coupling rest on a further run, with no atom moved and the spins started along c. All the others leave it out.", "The polarisation is averaged over about 0.1 eV.", "Moments that are too large can reverse the polarisation's sign, as they do in iron.", "In our tests, without rVV10, r²SCAN made most magnetic metals' net moments too large, a few by over half. A weak moment can be several times too large, and even a large one may not be real."], "caution": "Some of these results are doubtful; see the notes after them.", "values": {"magnetic_order": "ferromagnetic", "kind_of_order_is_decided_in_this_method": true, "net_moment_μB_per_formula_unit": 4.15, "magnetisation_T": 0.32, "site_moments_μB": {"Cu": -0.08, "Mn": 4.21, "Te1": -0.04}, "spin_polarisation_at_fermi_level_percent": 75, "with_spin_orbit": {"sizes_of_spin_moments_μB": {"Mn": 4.2}, "net_spin_moment_μB_per_formula_unit": 4.12}, "without_it_on_the_same_k_points": {"sizes_of_spin_moments_μB": {"Mn": 4.2}, "net_spin_moment_μB_per_formula_unit": 4.11}, "list_of_orders": [{"order": "parallel spins", "energy_meV_per_magnetic_atom": 0}, {"order": "spins opposed in all of the Mn–Mn pairs at 4.76 Å, all at 6.72 Å and none at 6.73 Å", "energy_meV_per_magnetic_atom": 14.5}, {"order": "spins opposed in all of the Mn–Mn pairs at 4.76 Å, none at 6.72 Å and none at 6.73 Å", "energy_meV_per_magnetic_atom": 16.9}, {"order": "spins opposed in half of the Mn–Mn pairs at 4.76 Å, none at 6.72 Å and half at 6.73 Å", "energy_meV_per_magnetic_atom": 32}]}, "structure": {"cell": {"a": 6.718, "b": 6.733, "c": 6.735, "beta": 89.88}, "sites": [["Cu", "2a", 0, 0, 0], ["Mn", "2d", 0.5, 0, 0.5], ["Te", "4e", 0.1144, 0.1215, 0.6214], ["Te", "4e", 0.3739, 0.6163, 0.6155]], "relaxed_in": "r²SCAN+rVV10", "starting_structure": "a guess, made by putting other elements into another crystal's structure, and relaxing or resizing it with learned potentials"}, "ground_state": {"method": "r²SCAN+rVV10", "program": "dft", "energy_above_hull_meV_per_atom": 21}, "notes_on_the_results": {"notes": ["By their coarse meshes of k-points, the list's energies can be several meV off.", "This is the lowest state found from ten collinear starts. The list's distances and energies, per Mn, are from rougher runs with fewer k-points, on the structure relaxed from parallel spins. With the two compared states relaxed and with the full k-points, the best other state lies 7.3 meV per Mn higher. The list leaves out further states, from +38 up."]}}